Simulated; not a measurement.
{"material": "P6₃/mmc Ru(0001) on F-43m CdS(111)A", "family": "metals on semiconductors and insulators", "design": {"substrate": "CdS F-43m", "film": "Ru", "fit": 1}, "method": "One abrupt interface between two stoichiometric slabs in vacuum, at 0 K, with the film strained to the substrate. Indices are on the axes of each space group's standard setting. Each crystal was relaxed beforehand in r²SCAN+rVV10 in VASP. The learned potential PET-MAD ranked its faces and endings, and with D3 chose the arrangement, and but for magnetic metals and some other magnets set the film's thinning and inner displacements and each slab's far face, which DFT holds as they are. r²SCAN+rVV10 in our DFT code (PAW, 480 eV, dipole correction) relaxed up to 6 Å on each side of the interface, and the same atoms of each slab alone, for up to three pairs of endings. The values are those of the pair with the highest work of separation less the cost of its two cuts, which is the potential's less what the bare slabs gain in DFT. Band edges are those of the unstrained bulk crystals in HSE06, plus any spin–orbit shift from r²SCAN in VASP, lined up by the atoms' potentials in each slab's middle, and followed to the interface along any field there.", "check_against_measurements": {"summary": "The barriers were compared with published measurements on 249 pairs, whatever face was measured and with a pair's two barriers related by its measured gap, and were 0.45 eV off for electrons and 0.53 for holes (root mean square), with the largest misses on wide gaps. Their differences between two substrates under one metal beat predicting none, though for electrons only narrowly without the gaps of over 5 eV, but those between two metals on one substrate didn't: they were 0.44 eV off against 0.38, though 70% of those measured at 0.2 eV or more had the right sign. The works were compared with those of 62 pairs, mostly from liquid drops on ceramics or glass and then raised by 28% (the median by which the solid metals' calculated surface energies exceed their liquids' measured surface tensions), and were 0.76 J/m² too high on average, most of all on nitrides, SiC and diamond, and their differences were worse than predicting none (1.04 against 0.54 J/m²). The dipole is unchecked. Where two metals' barriers were calculated to differ by 0.65 eV or more, the measured difference was typically a third of that, so a ranking of metals is the calculation's, and may not hold in real contacts. The 25 electron barriers that were calculated at 0.6 eV or less, with 1.5 eV or more for holes, were 0.5 eV too low on average. About a fifth of the library was added after this comparison: most of its magnets, ordered alloys and semimetals, every crystal of over 24 atoms, and those with Pr, Nd or a noble gas. Eleven electron barriers with those metals, seven of them Cr's, were then 0.77 eV off, or 0.43 without Cr on BN, which was 2.2 eV too low. Three more were stopped unfinished.", "properties": {"electron barrier": {"bar": "missed, with an error in a change of substrate of 0.63 eV, against a bar of 0.40 and 1.31 for predicting no change", "least_change_taken_as_resolved": "0.65 eV"}, "hole barrier": {"bar": "missed, with an error in a change of substrate of 0.80 eV, against a bar of 0.40 and 1.71 for predicting no change", "least_change_taken_as_resolved": "0.8 eV"}}, "failed": {"a barrier's change between two metals on one substrate": "an error of 0.44 eV, against a bar of 0.40 and 0.38 for predicting no change", "work of separation": "an error in a change of 1.04 J/m², against a bar of 0.45 and 0.54 for predicting no change"}}, "known_limit": "Against measurements of liquid metals on crystals with a gap, this method's works of separation did worse than predicting no change. They are those of ideal, clean faces, and can be many times the measured ones, above all on diamond, SiC and nitrides. Our DFT code often warns that a k-mesh, which is shifted off Γ, lacks the crystal's symmetry. For 107 bulk crystals with that warning, the HSE06 gaps were within 0.1 eV of VASP's. Its effect on the slabs is untested.", "warnings": ["Nothing tests how far the two crystals would react in time, or whether this interface could be grown. Other faces, endings or oxygen contents can give very different values."], "caution": "Some of these results are doubtful; see the notes after them.", "substrate": {"formula": "CdS", "space_group": "F-43m", "lattice_lengths_A": [5.862, 5.862, 5.862], "face": "(111)A", "cells_in_the_ending": 4, "outer_planes_before_relaxing": "Cd₃, S₄ at 0.8 Å", "on_the_relaxed_bare_face": "each element's outermost atom lies at a depth of 0.0 Å for Cd and 0.1 Å for S", "hse06_gap_eV": 2.11, "r2scan_rvv10_gap_without_spin_orbit_coupling_eV": 1.5, "spin_orbit_coupling_included": true, "bare_ionisation_energy_eV": 5.9, "bare_electron_affinity_eV": 3.79}, "film": {"formula": "Ru", "space_group": "P6_3/mmc", "lattice_lengths_A": [2.699, 2.699, 4.267], "face": "(0001)", "cells_in_the_ending": 1, "outer_planes_before_relaxing": "Ru, Ru at 2.1 Å", "note": "The lattice lengths are the unstrained crystal's, and the bare levels the strained film's.", "bare_work_function_eV": 5.04}, "fit": "9 cells of Ru(0001) on 4 of CdS(111)A, with [1-210] along [10-1], in 59.5 Å² and 110 atoms; the film is strained by +2.4% and +2.4% in the plane and −1.0% along its normal", "values": {"electron_barrier_eV": 0.29, "hole_barrier_eV": 1.82, "work_of_separation_J_per_m2": 1.98, "shortest_distance_across_A": 2.28, "interface_dipole_eV": 0.96}, "standard_errors": {"work_of_separation_J_per_m2": 0.05, "electron_barrier_eV": 0.44, "hole_barrier_eV": 0.44, "interface_dipole_eV": 0.79, "shortest_distance_across_A": 0.02}, "definitions": {"electron_barrier_eV": "The substrate's conduction edge less the Fermi level.", "hole_barrier_eV": "The Fermi level less the substrate's valence edge.", "work_of_separation_J_per_m2": "The energy to part the interface into two relaxed slabs, with the film still strained.", "shortest_distance_across_A": "The shortest distance between an atom of the substrate and one of the film.", "interface_dipole_eV": "How far joining raises the film's levels against the substrate's, from where a common vacuum level puts them.", "standard_errors": "Rough allowances for tied endings, a field in a slab, charge in r²SCAN's bands or a semimetal's gap on the k-mesh. They aren't statistical, and leave out the method's own error."}, "search": ["the learned potential PET-MAD, with D3's dispersion, relaxed 32 placings of 2 pairs of endings, and has a work of separation of 2.03 J/m² for this one", "CdS(111)A is made neutral by a partly filled outer plane, and ends, before relaxing and in 4 cells of its face, in Cd₃, S₄ at 0.8 Å", "Ru ends, before relaxing and in one cell of its face, in Ru, Ru at 2.1 Å"], "other_endings": ["in the same DFT with CdS ending in S, Cd₄ at 2.5 Å, which ranks 0.01 J/m² behind: electron barrier 1.08 eV, hole barrier 1.03 eV, dipole −0.57 eV and work of separation 2.08 J/m², with a bare ionisation energy of 6.64 eV for CdS and Ru–S nearest across (its joined cell's furthest atom, of S, moved 2.67 Å; less sure, for a rearranged joined cell and a rearranged bare slab)", "another pair of endings ties with the first, in this ranking or in the potential's alone, so its values could have come first"], "bonding": "shortest distance across 2.28 Å (Ru–S, the film's atom first); contacts within 1.17 times their covalent radii and 0.7 Å of both atoms' shortest: Ru–S 20.2 per nm² at 2.28–2.40 Å, Ru–Cd 11.8 per nm² at 2.78–2.93 Å", "structure": {"cell_A": [[8.29, 0.0, 0.0], [-4.145, 7.179, 0.0], [0.0, 0.0, 48.0]], "symbols": "Cd S S S S Cd Cd Cd Cd S S S S Cd Cd Cd Cd S S S S Cd Cd Cd Cd S S S S Cd Cd Cd Cd S S S S Cd Cd Cd Cd S S S S Cd Cd Cd Cd S S S S Cd Cd Cd Ru Ru Ru Ru Ru Ru Ru Ru Ru Ru Ru Ru Ru Ru Ru Ru Ru Ru Ru Ru Ru Ru Ru Ru Ru Ru Ru Ru Ru Ru Ru Ru Ru Ru Ru Ru Ru Ru Ru Ru Ru Ru Ru Ru Ru Ru Ru Ru Ru Ru Ru Ru Ru Ru", "substrate_atoms": 56, "positions_from_the_learned_potential_A": [[2.06, 1.18, 7.03], [2.07, 5.98, 7.84], [4.05, 2.34, 7.99], [-2.07, 6.07, 8.02], [0.08, 2.34, 8.01], [3.98, 7.07, 8.96], [6.21, 3.57, 8.65], [0.17, 7.08, 8.96], [2.07, 3.78, 8.95], [4.14, 7.18, 11.47], [6.22, 3.59, 11.26], [0.0, 7.18, 11.46], [2.07, 3.6, 11.46], [2.07, 1.2, 12.24], [-0.0, 4.79, 12.24], [6.22, 1.2, 12.24], [4.15, 4.79, 12.24], [2.07, 1.2, 14.78], [-0.0, 4.79, 14.78], [6.22, 1.2, 14.78], [4.15, 4.79, 14.78], [4.15, 2.39, 15.63], [2.07, 5.98, 15.63], [-0.0, 2.39, 15.63], [-2.07, 5.98, 15.63], [4.15, 2.39, 18.16], [2.07, 5.98, 18.16], [-0.0, 2.39, 18.16], [-2.07, 5.98, 18.16], [-2.07, 3.59, 19.01], [-0.0, 0.0, 19.01], [2.07, 3.59, 19.01], [4.15, 0.0, 19.01], [-2.07, 3.59, 21.55], [-0.0, 0.0, 21.55], [2.07, 3.59, 21.55], [4.15, 0.0, 21.55], [0.0, 4.79, 22.4], [2.07, 1.2, 22.4], [4.15, 4.79, 22.4], [6.22, 1.2, 22.4], [0.0, 4.79, 24.87], [2.13, 1.14, 25.03], [4.22, 4.77, 25.03], [6.23, 1.19, 24.89], [2.1, 5.97, 25.77], [4.19, 2.37, 25.86], [-1.98, 5.93, 25.94], [0.04, 2.38, 25.77], [3.97, 5.5, 28.84], [4.29, 2.29, 28.66], [-1.14, 5.43, 28.78], [1.35, 0.97, 28.84], [-1.14, 2.44, 28.24], [1.47, 6.95, 28.24], [1.37, 4.0, 27.86], [4.23, 0.74, 40.97], [0.08, 6.32, 38.95], [4.23, 0.74, 36.82], [0.08, 6.33, 34.73], [4.22, 0.74, 32.59], [0.1, 6.27, 30.58], [5.61, 3.13, 40.97], [5.61, 1.54, 38.95], [5.61, 3.13, 36.82], [5.6, 1.54, 34.72], [5.6, 3.13, 32.59], [5.6, 1.54, 30.51], [-1.3, 5.52, 40.97], [-1.3, 3.93, 38.95], [-1.3, 5.52, 36.82], [-1.31, 3.93, 34.73], [-1.34, 5.55, 32.63], [-1.25, 3.94, 30.58], [6.99, 0.74, 40.97], [2.84, 6.32, 38.95], [6.99, 0.74, 36.82], [2.85, 6.32, 34.73], [6.98, 0.74, 32.63], [2.8, 6.31, 30.61], [0.08, 3.13, 40.97], [0.08, 1.54, 38.95], [0.08, 3.13, 36.82], [0.09, 1.53, 34.73], [0.08, 3.13, 32.65], [0.07, 1.57, 30.61], [1.46, 5.52, 40.97], [1.46, 3.93, 38.95], [1.46, 5.52, 36.82], [1.47, 3.92, 34.74], [1.46, 5.53, 32.65], [1.43, 3.94, 30.62], [1.46, 0.74, 40.97], [-2.68, 6.32, 38.95], [1.46, 0.74, 36.82], [-2.69, 6.32, 34.73], [1.47, 0.71, 32.61], [-2.69, 6.33, 30.31], [2.85, 3.13, 40.97], [2.84, 1.54, 38.95], [2.85, 3.13, 36.82], [2.84, 1.53, 34.71], [2.86, 3.12, 32.59], [2.87, 1.59, 30.44], [4.23, 5.52, 40.97], [4.23, 3.93, 38.95], [4.23, 5.52, 36.82], [4.23, 3.93, 34.71], [4.26, 5.53, 32.61], [4.19, 3.87, 30.44]], "relaxed_positions_A": [[2.06, 1.18, 7.03], [2.07, 5.98, 7.84], [4.05, 2.34, 7.99], [-2.07, 6.07, 8.02], [0.08, 2.34, 8.01], [3.98, 7.07, 8.96], [6.21, 3.57, 8.65], [0.17, 7.08, 8.96], [2.07, 3.78, 8.95], [4.14, 7.18, 11.47], [6.22, 3.59, 11.26], [0.0, 7.18, 11.46], [2.07, 3.6, 11.46], [2.07, 1.2, 12.24], [0.0, 4.79, 12.24], [6.22, 1.2, 12.24], [4.15, 4.79, 12.24], [2.07, 1.2, 14.78], [0.0, 4.79, 14.78], [6.22, 1.2, 14.78], [4.15, 4.79, 14.78], [4.15, 2.39, 15.63], [2.07, 5.98, 15.63], [0.0, 2.39, 15.63], [-2.07, 5.98, 15.63], [4.15, 2.39, 18.16], [2.07, 5.98, 18.16], [0.0, 2.39, 18.16], [-2.07, 5.98, 18.16], [-2.07, 3.59, 19.01], [0.0, 0.0, 19.01], [2.07, 3.59, 19.01], [4.15, 0.0, 19.01], [-2.07, 3.59, 21.55], [0.0, 0.0, 21.55], [2.07, 3.59, 21.55], [4.15, 0.0, 21.55], [0.0, 4.79, 22.4], [2.07, 1.2, 22.4], [4.15, 4.79, 22.4], [6.22, 1.2, 22.4], [-0.03, 4.8, 24.86], [2.08, 1.18, 25.0], [4.16, 4.79, 25.0], [6.19, 1.21, 24.87], [2.05, 6.0, 25.82], [4.15, 2.38, 25.82], [-2.03, 5.96, 25.85], [-0.03, 2.4, 25.82], [4.0, 5.49, 28.96], [4.28, 2.3, 28.78], [-1.17, 5.45, 28.87], [1.38, 0.95, 28.96], [-1.12, 2.4, 28.3], [1.5, 6.93, 28.3], [1.4, 3.97, 27.88], [4.25, 0.72, 41.05], [0.11, 6.31, 39.02], [4.25, 0.72, 36.9], [0.09, 6.31, 34.78], [4.23, 0.72, 32.67], [0.12, 6.27, 30.65], [5.64, 3.12, 41.05], [5.64, 1.52, 39.02], [5.64, 3.12, 36.9], [5.6, 1.54, 34.76], [5.63, 3.14, 32.67], [5.61, 1.54, 30.63], [-1.27, 5.51, 41.05], [-1.27, 3.91, 39.02], [-1.27, 5.51, 36.9], [-1.29, 3.93, 34.78], [-1.3, 5.53, 32.69], [-1.23, 3.93, 30.65], [7.02, 0.72, 41.05], [2.87, 6.31, 39.02], [7.02, 0.72, 36.9], [2.85, 6.32, 34.79], [6.99, 0.74, 32.72], [2.79, 6.34, 30.69], [0.11, 3.12, 41.05], [0.11, 1.52, 39.02], [0.11, 3.12, 36.9], [0.09, 1.54, 34.79], [0.11, 3.12, 32.71], [0.04, 1.58, 30.69], [1.49, 5.51, 41.05], [1.49, 3.91, 39.02], [1.49, 5.51, 36.9], [1.48, 3.92, 34.83], [1.49, 5.5, 32.71], [1.44, 3.94, 30.67], [1.49, 0.72, 41.05], [-2.65, 6.31, 39.02], [1.49, 0.72, 36.9], [-2.68, 6.32, 34.78], [1.47, 0.71, 32.7], [-2.7, 6.33, 30.42], [2.87, 3.12, 41.05], [2.87, 1.52, 39.02], [2.87, 3.12, 36.9], [2.85, 1.54, 34.77], [2.88, 3.11, 32.66], [2.91, 1.57, 30.54], [4.25, 5.51, 41.05], [4.25, 3.91, 39.02], [4.25, 5.51, 36.9], [4.23, 3.92, 34.77], [4.25, 5.53, 32.7], [4.23, 3.85, 30.54]], "largest_force_eV_per_A": 0.077}, "notes_on_the_results": {"warnings": ["CdS's bare levels, and so the dipole, are those of its partly filled plane, and may be far from a real surface's. So may the line-up, where the crystals hardly bond.", "The Fermi level has reached r²SCAN's own conduction band, whose carriers hold it back, so the barriers are less sure. The edges are read just behind the relaxed atoms.", "The joined cell has rearranged, moving an atom of S in CdS by 2.1 Å, and another search could end elsewhere."]}, "run_times": ["structure search with the learned potential PET-MAD and D3 (110 atoms): 327 s on 16 vCPUs (AMD EPYC).", "r²SCAN+rVV10 potentials and edges of a bulk crystal in our DFT code (2 atoms): 13 s on 16 vCPUs (Intel Xeon).", "HSE06 band edges of a bulk crystal in our DFT code (2 atoms): 7 s on 16 vCPUs (Intel Xeon).", "r²SCAN+rVV10 relaxation of a slab in our DFT code, 5 runs (54 to 110 atoms): 18 to 305 s each on 16 vCPUs (AMD EPYC).", "r²SCAN+rVV10 single point of a slab in our DFT code, 2 runs (110 atoms): 304 to 347 s each on 60 vCPUs (Intel Xeon).", "r²SCAN+rVV10 single point of a slab in our DFT code, 3 runs (54 to 56 atoms): 41 to 382 s each on 16 vCPUs (AMD EPYC, Intel Xeon)."]}